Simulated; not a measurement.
{"series": "Wet etching by HO₂⁻, as an oxidant, with 6 further water molecules: Si(SiH₃)–SiH₃, with H or F on the centre", "what_changes": "the number of F groups on the centre", "about": "These values are gathered from the members' own records, and the series may have further members that aren't given here. A pair of members is compared in the methods that have both. The methods disagree on it if two put it in opposite orders, each by more than any stated margin, and it's otherwise too close to tell if one is within that margin. Signs are counted likewise. A percentage is null where the mean size is within the margin. Agreement between methods doesn't show that they're right.", "quantities": [{"quantity": "the free-energy barrier at 25 °C, in kJ/mol, as the largest rise from the separate reactants, their complex or an intermediate", "methods_and_checks": ["Each cluster is a free molecule, whose name gives the bond that breaks after a dash, or as atoms 1 and 2 of its SMILES, and one step's rate isn't a film's etch rate. The functionals' values are def2-TZVPD single points by PySCF 2.15.1, in SMD water unless another continuum is named, on B3LYP-D4's structures, which a learned potential proposed, and with B3LYP-D4's vibrations. Any CCSD(T) is Psi4 1.11's DLPNO, with MP2's correction to the basis limit and ωB97M-V's solvation. The separate reactants are the cluster alone, and the etchant with its waters, each at 1 mol/L but for water, which is pure. Every method's barrier is along the path whose top is the lowest found by ωB97M-V, though it may start from a minimum beside that path, and every method's highest free energy is on that same path, which needn't be the lowest by the other methods. These calculations missed their check against measurements. ωB97M-V's barriers are 13 kJ/mol (17%) off on average for molecules in water, and order 49 of 53 clearly different pairs rightly, but its differences are about as far off as the measured ones are large. Against films' etch rates it's 27 kJ/mol (30%) off for Si, Ge and their compounds, and 44 (54%) too low for metals' oxides. It orders only 24 of 35 clear pairs of films rightly, and wrongly makes nitride faster than silica in dilute HF, and Ge slower than Si in H₂O₂.", "In our oxidations by peroxides, ωB97M-V is on average 14 kJ/mol (about 12% of the barrier) above CCSD(T) at 100 highest saddles whose O–O is over 1.7 Å, by up to 49, but on average level with it at 292 shorter ones. So a barrier with a long O–O is probably too high, and its choice between two mechanisms with unlike O–O lengths is unreliable.", "The products' complex is the lowest oxidised form that was found, which may lie further steps beyond the last saddle."], "members": [{"member": "SiH₂(SiH₃)–SiH₃", "note": "Oxidation in several steps.", "ωB97M-V": 70.4, "PBE0-D3(BJ)": 60.1, "r²SCAN-D4": 42.9, "LC-ωPBE-D3(BJ)": 99.7, "ωB97M-V in C-PCM": 59.6}, {"member": "Si(SiH₃)F₂–SiH₃", "note": "Oxidation in several steps. Its record lists a doubt.", "ωB97M-V": 31.4, "PBE0-D3(BJ)": 30.7, "r²SCAN-D4": 29.4, "LC-ωPBE-D3(BJ)": 48.0, "ωB97M-V in C-PCM": 31.6}], "agreement": {"margin": 4.0, "all methods": {"on_each_member's_sign": {"agree": 2, "disagree": 0}, "on_each_pair's_order": {"agree": 1, "disagree": 0}}, "PBE0-D3(BJ) against ωB97M-V": {"on_each_member's_sign": {"agree": 2, "disagree": 0}, "on_each_pair's_order": {"agree": 1, "disagree": 0}, "mean_difference": -5.5, "mean_absolute_difference_as_percent_of_the_mean_size": 10.8, "mean_absolute_difference_in_changes_between_members_as_percent_of_their_mean_size": 24.6}, "r²SCAN-D4 against ωB97M-V": {"on_each_member's_sign": {"agree": 2, "disagree": 0}, "on_each_pair's_order": {"agree": 1, "disagree": 0}, "mean_difference": -14.8, "mean_absolute_difference_as_percent_of_the_mean_size": 29.0, "mean_absolute_difference_in_changes_between_members_as_percent_of_their_mean_size": 65.4}, "LC-ωPBE-D3(BJ) against ωB97M-V": {"on_each_member's_sign": {"agree": 2, "disagree": 0}, "on_each_pair's_order": {"agree": 1, "disagree": 0}, "mean_difference": 22.9, "mean_absolute_difference_as_percent_of_the_mean_size": 45.1, "mean_absolute_difference_in_changes_between_members_as_percent_of_their_mean_size": 32.6}, "ωB97M-V in C-PCM against ωB97M-V": {"on_each_member's_sign": {"agree": 2, "disagree": 0}, "on_each_pair's_order": {"agree": 1, "disagree": 0}, "mean_difference": -5.3, "mean_absolute_difference_as_percent_of_the_mean_size": 10.8, "mean_absolute_difference_in_changes_between_members_as_percent_of_their_mean_size": 28.2}}}, {"quantity": "the path's highest free energy above the separate reactants at 25 °C, in kJ/mol", "methods_and_checks": ["Each cluster is a free molecule, whose name gives the bond that breaks after a dash, or as atoms 1 and 2 of its SMILES, and one step's rate isn't a film's etch rate. The functionals' values are def2-TZVPD single points by PySCF 2.15.1, in SMD water unless another continuum is named, on B3LYP-D4's structures, which a learned potential proposed, and with B3LYP-D4's vibrations. Any CCSD(T) is Psi4 1.11's DLPNO, with MP2's correction to the basis limit and ωB97M-V's solvation. The separate reactants are the cluster alone, and the etchant with its waters, each at 1 mol/L but for water, which is pure. Every method's barrier is along the path whose top is the lowest found by ωB97M-V, though it may start from a minimum beside that path, and every method's highest free energy is on that same path, which needn't be the lowest by the other methods. These calculations missed their check against measurements. ωB97M-V's barriers are 13 kJ/mol (17%) off on average for molecules in water, and order 49 of 53 clearly different pairs rightly, but its differences are about as far off as the measured ones are large. Against films' etch rates it's 27 kJ/mol (30%) off for Si, Ge and their compounds, and 44 (54%) too low for metals' oxides. It orders only 24 of 35 clear pairs of films rightly, and wrongly makes nitride faster than silica in dilute HF, and Ge slower than Si in H₂O₂.", "In our oxidations by peroxides, ωB97M-V is on average 14 kJ/mol (about 12% of the barrier) above CCSD(T) at 100 highest saddles whose O–O is over 1.7 Å, by up to 49, but on average level with it at 292 shorter ones. So a barrier with a long O–O is probably too high, and its choice between two mechanisms with unlike O–O lengths is unreliable.", "The products' complex is the lowest oxidised form that was found, which may lie further steps beyond the last saddle."], "members": [{"member": "SiH₂(SiH₃)–SiH₃", "ωB97M-V": 70.4, "PBE0-D3(BJ)": 60.1, "r²SCAN-D4": 42.9, "LC-ωPBE-D3(BJ)": 99.7, "ωB97M-V in C-PCM": 59.6}, {"member": "Si(SiH₃)F₂–SiH₃", "ωB97M-V": 31.4, "PBE0-D3(BJ)": 30.7, "r²SCAN-D4": 29.4, "LC-ωPBE-D3(BJ)": 34.0, "ωB97M-V in C-PCM": 22.6}], "agreement": {"margin": 4.0, "all methods": {"on_each_member's_sign": {"agree": 2, "disagree": 0}, "on_each_pair's_order": {"agree": 1, "disagree": 0}}, "PBE0-D3(BJ) against ωB97M-V": {"on_each_member's_sign": {"agree": 2, "disagree": 0}, "on_each_pair's_order": {"agree": 1, "disagree": 0}, "mean_difference": -5.5, "mean_absolute_difference_as_percent_of_the_mean_size": 10.8, "mean_absolute_difference_in_changes_between_members_as_percent_of_their_mean_size": 24.6}, "r²SCAN-D4 against ωB97M-V": {"on_each_member's_sign": {"agree": 2, "disagree": 0}, "on_each_pair's_order": {"agree": 1, "disagree": 0}, "mean_difference": -14.8, "mean_absolute_difference_as_percent_of_the_mean_size": 29.0, "mean_absolute_difference_in_changes_between_members_as_percent_of_their_mean_size": 65.4}, "LC-ωPBE-D3(BJ) against ωB97M-V": {"on_each_member's_sign": {"agree": 2, "disagree": 0}, "on_each_pair's_order": {"agree": 1, "disagree": 0}, "mean_difference": 15.9, "mean_absolute_difference_as_percent_of_the_mean_size": 31.3, "mean_absolute_difference_in_changes_between_members_as_percent_of_their_mean_size": 68.5}, "ωB97M-V in C-PCM against ωB97M-V": {"on_each_member's_sign": {"agree": 2, "disagree": 0}, "on_each_pair's_order": {"agree": 1, "disagree": 0}, "mean_difference": -9.8, "mean_absolute_difference_as_percent_of_the_mean_size": 19.3, "mean_absolute_difference_in_changes_between_members_as_percent_of_their_mean_size": 5.1}}}]}